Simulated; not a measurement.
{"material": "I4₁/amd TaBO₄(100) on P6₃/m Ba₄Ta₂O₉(0001)", "family": "junctions of semiconductors and insulators", "design": {"substrate": "Ba4Ta2O9", "film": "TaBO4", "fit": 1}, "method": "One abrupt interface between two stoichiometric slabs in vacuum, at 0 K, with the film strained to the substrate. Indices are on the axes of each space group's standard setting. Each crystal was relaxed beforehand in r²SCAN+rVV10 in VASP. The learned potential PET-MAD ranked its faces and endings, and with D3 chose the arrangement, and but for magnetic metals and some other magnets set the film's thinning and inner displacements and each slab's far face, which DFT holds as they are. r²SCAN+rVV10 in our DFT code (PAW, 480 eV, dipole correction) relaxed up to 6 Å on each side of the interface, and the same atoms of each slab alone, for up to three pairs of endings. The values are those of the pair with the highest work of separation less the cost of its two cuts, which is the potential's less what the bare slabs gain in DFT. Band edges are those of the unstrained bulk crystals in HSE06, plus any spin–orbit shift from r²SCAN in VASP, lined up by the atoms' potentials in each slab's middle, and followed to the interface along any field there.", "check_against_measurements": {"summary": "The valence offsets were compared with published measurements on 103 pairs, whatever face was measured, and the conduction offsets on 40, many of them derived from measured gaps. They were 0.91 and 0.93 eV off (root mean square). Half of the valence offsets were within 0.38 eV, but 19 missed by over 1 eV, and the worst by 3.9 eV. Sorted afterwards, those with a face that is said to be made neutral by a partly filled plane, or with a warning of a field, did no better than predicting no change, and those with a gap of over 6 eV were about 1.2 eV off. The work and the dipole are unchecked. About a fifth of the library was added after this comparison: most of its magnets, ordered alloys and semimetals, every crystal of over 24 atoms, and those with Pr, Nd or a noble gas.", "properties": {"valence offset": {"bar": "missed, with a mean error in a change of 0.92 eV, against a bar of 0.35 and 1.76 for predicting no change", "least_change_taken_as_resolved": "0.95 eV"}, "conduction offset": {"bar": "missed, with a mean error in a change of 0.70 eV, against a bar of 0.35 and 1.42 for predicting no change", "least_change_taken_as_resolved": "0.95 eV"}}}, "warnings": ["Only those faces of Ba₄Ta₂O₉ that have small cells were tried, so it may have one of lower energy.", "Nothing tests how far the two crystals would react in time, or whether this interface could be grown. Other faces, endings or oxygen contents can give very different values."], "caution": "Some of these results are doubtful; see the notes after them.", "substrate": {"formula": "Ba4Ta2O9", "space_group": "P6_3/m", "lattice_lengths_A": [6.069, 6.069, 16.417], "face": "(0001)", "cells_in_the_ending": 2, "outer_planes_before_relaxing": "Ba, O₆ at 1.8 Å, Ba₂ at 2.2 Å, Ta₂ at 2.6 Å", "on_the_relaxed_bare_face": "each element's outermost atom lies at a depth of 0.0 Å for Ba, 1.3 Å for O and 2.3 Å for Ta", "hse06_gap_eV": 5.6, "r2scan_rvv10_gap_without_spin_orbit_coupling_eV": 4.56, "spin_orbit_coupling_included": true, "bare_ionisation_energy_eV": 4.29, "bare_electron_affinity_eV": -1.31}, "film": {"formula": "TaBO4", "space_group": "I4_1/amd", "lattice_lengths_A": [6.203, 6.203, 5.486], "face": "(100)", "cells_in_the_ending": 1, "outer_planes_before_relaxing": "O₂, Ta₂B₂O₄ at 1.1 Å, O₂ at 2.2 Å", "on_the_relaxed_bare_face": "each element's outermost atom lies at a depth of 0.0 Å for O, 1.0 Å for B and 1.2 Å for Ta", "note": "The lattice lengths are the unstrained crystal's, and the bare levels the strained film's.", "hse06_gap_eV": 5.29, "r2scan_rvv10_gap_without_spin_orbit_coupling_eV": 4.11, "spin_orbit_coupling_included": true, "bare_ionisation_energy_eV": 9.17, "bare_electron_affinity_eV": 3.87}, "fit": "2 cells of TaBO₄(100) on 2 of Ba₄Ta₂O₉(0001), with [010] along [11-20], in 63.8 Å² and 234 atoms; the film is strained by −2.1% and −4.2% in the plane and +1.9% along its normal", "values": {"valence_offset_eV": -4.0, "conduction_offset_eV": -4.31, "work_of_separation_J_per_m2": 0.27, "shortest_distance_across_A": 2.88, "interface_dipole_eV": 0.87, "alignment": "staggered (type II), with the lower conduction edge in TaBO₄ and the higher valence edge in Ba₄Ta₂O₉"}, "standard_errors": {}, "definitions": {"valence_offset_eV": "The film's valence edge less the substrate's.", "conduction_offset_eV": "The film's conduction edge less the substrate's.", "work_of_separation_J_per_m2": "The energy to part the interface into two relaxed slabs, with the film still strained.", "shortest_distance_across_A": "The shortest distance between an atom of the substrate and one of the film.", "interface_dipole_eV": "How far joining raises the film's levels against the substrate's, from where a common vacuum level puts them."}, "search": ["the learned potential PET-MAD, with D3's dispersion, relaxed 32 placings, and has a work of separation of 0.63 J/m² for this one", "Ba₄Ta₂O₉(0001) is made neutral by a partly filled outer plane, and ends, before relaxing and in 2 cells of its face, in Ba, O₆ at 1.8 Å, Ba₂ at 2.2 Å, Ta₂ at 2.6 Å", "TaBO₄ ends, before relaxing and in one cell of its face, in O₂, Ta₂B₂O₄ at 1.1 Å, O₂ at 2.2 Å"], "other_endings": [], "bonding": "shortest distance across 2.88 Å (O–Ba, the film's atom first); contacts within 1.17 times their covalent radii and 0.7 Å of both atoms' shortest: O–Ba 3.1 per nm² at 2.88–2.89 Å", "structure": {"cell_A": [[6.069, 0.0, 0.0], [0.0, 10.513, 0.0], [0.0, 0.0, 57.6]], "symbols": "Ba O O O O O O Ba Ba Ta Ta Ba O O O Ba O O O Ta Ta Ba Ba O O O O O O Ba Ba O O O O O O Ba Ba Ta Ta Ba O O O Ba O O O Ta Ta Ba Ba O O O O O O Ba Ba O O O O O O Ba Ba Ta Ta Ba O O O Ba O O O Ta Ta Ba Ba O O O O O O Ba O O Ta Ta B B O O O O O O O O Ta Ta B B O O O O O O O O Ta Ta B B O O O O O O O O Ta Ta B B O O O O O O O O Ta Ta B B O O O O O O O O Ta Ta B B O O O O O O O O Ta Ta B B O O O O O O O O Ta Ta B B O O O O O O O O Ta Ta B B O O O O O O O O Ta Ta B B O O O O O O O O Ta Ta B B O O O O O O O O Ta Ta B B O O O O O O", "substrate_atoms": 90, "positions_from_the_learned_potential_A": [[0.04, 10.47, 6.56], [4.8, 9.13, 8.04], [2.01, 10.03, 7.87], [2.61, 7.18, 8.07], [1.55, 4.03, 8.09], [4.76, 4.54, 8.12], [5.71, 1.76, 8.04], [3.03, 1.91, 8.52], [0.04, 6.81, 8.39], [3.09, 8.76, 8.88], [6.05, 3.47, 8.9], [6.07, 0.0, 10.47], [1.6, 8.31, 10.34], [3.35, 10.29, 10.38], [4.21, 7.77, 10.37], [3.04, 5.26, 10.22], [4.61, 2.93, 10.42], [0.26, 5.0, 10.38], [1.18, 2.47, 10.41], [3.03, 8.76, 11.87], [-0.0, 3.5, 11.87], [3.03, 1.75, 12.32], [-0.0, 7.01, 12.32], [2.62, 7.12, 12.71], [4.66, 9.22, 12.71], [1.82, 9.94, 12.71], [5.65, 1.86, 12.71], [1.63, 3.97, 12.71], [4.85, 4.69, 12.71], [0.0, 0.0, 14.49], [3.03, 5.26, 14.49], [3.45, 3.39, 16.26], [1.4, 1.29, 16.26], [4.25, 0.57, 16.26], [0.42, 8.65, 16.26], [4.44, 6.55, 16.26], [1.21, 5.83, 16.26], [3.03, 8.76, 16.66], [-0.0, 3.5, 16.66], [3.03, 1.75, 17.11], [-0.0, 7.01, 17.11], [0.0, 0.0, 18.59], [4.49, 2.26, 18.59], [2.74, 0.23, 18.59], [1.87, 2.76, 18.59], [3.03, 5.26, 18.59], [1.46, 7.52, 18.59], [5.78, 5.49, 18.59], [4.9, 8.02, 18.59], [3.03, 1.75, 20.08], [-0.0, 7.01, 20.08], [3.03, 8.76, 20.53], [-0.0, 3.5, 20.53], [1.4, 1.29, 20.92], [4.25, 0.57, 20.92], [3.45, 3.39, 20.92], [4.44, 6.55, 20.92], [1.21, 5.83, 20.92], [0.42, 8.65, 20.92], [0.0, 0.0, 22.7], [3.03, 5.26, 22.7], [4.66, 9.22, 24.47], [1.82, 9.94, 24.47], [2.62, 7.12, 24.47], [1.63, 3.97, 24.47], [4.85, 4.69, 24.47], [5.65, 1.86, 24.47], [3.03, 1.75, 24.87], [-0.0, 7.01, 24.87], [3.03, 8.76, 25.33], [6.07, 3.5, 25.36], [6.06, 0.03, 27.01], [1.56, 8.2, 26.75], [3.29, 10.26, 26.79], [4.2, 7.73, 26.77], [3.03, 5.23, 26.8], [4.62, 3.04, 26.8], [0.31, 5.04, 26.8], [1.18, 2.52, 26.81], [2.99, 8.74, 28.29], [0.03, 3.52, 28.34], [3.04, 1.55, 28.97], [6.05, 7.16, 28.71], [2.62, 7.04, 29.11], [4.57, 9.27, 29.09], [1.71, 9.85, 29.03], [5.6, 1.91, 29.08], [1.71, 3.88, 29.18], [4.95, 4.78, 29.2], [3.03, 5.3, 30.76], [4.69, 8.98, 51.04], [1.66, 8.19, 51.04], [1.66, 1.43, 49.85], [4.69, 10.49, 49.85], [4.69, 2.72, 50.04], [1.66, 9.19, 50.04], [3.63, 1.74, 50.05], [2.73, 10.18, 50.05], [5.76, 1.74, 50.06], [0.59, 10.18, 50.05], [1.66, 8.38, 48.76], [4.7, 8.79, 48.76], [1.65, 0.96, 47.88], [4.7, 0.44, 47.88], [4.69, 9.23, 46.75], [1.66, 2.68, 46.75], [1.66, 0.07, 46.74], [4.7, 1.33, 46.74], [0.56, 9.66, 46.73], [5.79, 2.26, 46.73], [2.76, 9.66, 46.74], [3.6, 2.25, 46.74], [4.7, 0.45, 45.61], [1.65, 0.96, 45.61], [4.68, 8.84, 44.72], [1.68, 8.33, 44.72], [1.66, 1.36, 43.59], [4.69, 0.04, 43.59], [4.69, 2.69, 43.59], [1.66, 9.22, 43.59], [3.61, 1.77, 43.58], [2.75, 10.15, 43.58], [5.79, 1.77, 43.59], [0.56, 10.14, 43.59], [1.67, 8.33, 42.45], [4.69, 8.84, 42.45], [1.64, 0.95, 41.56], [4.71, 0.45, 41.56], [4.69, 9.25, 40.42], [1.66, 2.67, 40.42], [1.66, 0.07, 40.42], [4.7, 1.33, 40.42], [0.57, 9.65, 40.42], [5.78, 2.26, 40.42], [2.76, 9.66, 40.43], [3.6, 2.26, 40.43], [4.7, 0.45, 39.29], [1.65, 0.96, 39.29], [4.68, 8.84, 38.4], [1.68, 8.33, 38.4], [1.66, 1.35, 37.29], [4.7, 0.05, 37.28], [4.69, 2.69, 37.29], [1.66, 9.22, 37.28], [3.6, 1.77, 37.26], [2.76, 10.14, 37.26], [5.8, 1.78, 37.28], [0.56, 10.13, 37.28], [1.65, 8.32, 36.13], [4.69, 8.85, 36.13], [1.63, 0.9, 35.25], [4.72, 0.5, 35.25], [4.7, 9.32, 34.16], [1.65, 2.6, 34.17], [1.66, 0.1, 33.98], [4.69, 1.3, 33.98], [0.6, 9.62, 33.92], [5.76, 2.3, 33.94], [2.73, 9.63, 34.0], [3.62, 2.29, 34.01], [4.67, 0.31, 32.97], [1.68, 1.1, 32.97], [4.69, 3.73, 51.04], [1.66, 2.93, 51.04], [1.66, 6.68, 49.85], [4.69, 5.23, 49.85], [4.69, 7.98, 50.04], [1.66, 3.94, 50.04], [3.63, 6.99, 50.05], [2.73, 4.92, 50.05], [5.76, 6.99, 50.06], [0.59, 4.92, 50.05], [1.66, 3.13, 48.76], [4.7, 3.53, 48.76], [1.65, 6.22, 47.88], [4.7, 5.7, 47.88], [4.69, 3.98, 46.75], [1.66, 7.93, 46.75], [1.66, 5.32, 46.74], [4.7, 6.59, 46.74], [0.56, 4.4, 46.73], [5.79, 7.51, 46.73], [2.76, 4.41, 46.74], [3.6, 7.51, 46.74], [4.7, 5.7, 45.61], [1.65, 6.21, 45.61], [4.68, 3.58, 44.72], [1.68, 3.07, 44.72], [1.66, 6.62, 43.59], [4.69, 5.3, 43.59], [4.69, 7.95, 43.59], [1.66, 3.96, 43.59], [3.61, 7.02, 43.58], [2.75, 4.89, 43.58], [5.79, 7.03, 43.59], [0.56, 4.89, 43.59], [1.67, 3.07, 42.45], [4.69, 3.58, 42.45], [1.64, 6.21, 41.56], [4.71, 5.7, 41.56], [4.69, 3.99, 40.42], [1.66, 7.92, 40.42], [1.66, 5.32, 40.42], [4.7, 6.59, 40.42], [0.57, 4.39, 40.42], [5.78, 7.52, 40.42], [2.76, 4.4, 40.43], [3.6, 7.52, 40.43], [4.7, 5.7, 39.29], [1.65, 6.21, 39.29], [4.68, 3.58, 38.4], [1.68, 3.07, 38.4], [1.66, 6.6, 37.29], [4.69, 5.32, 37.3], [4.69, 7.96, 37.27], [1.67, 3.96, 37.28], [3.6, 7.03, 37.27], [2.76, 4.88, 37.27], [5.79, 7.04, 37.27], [0.56, 4.88, 37.27], [1.67, 3.07, 36.13], [4.7, 3.59, 36.14], [1.7, 6.15, 35.23], [4.66, 5.76, 35.24], [4.69, 4.04, 34.21], [1.66, 7.88, 34.18], [1.65, 5.36, 33.98], [4.7, 6.56, 33.98], [0.58, 4.37, 34.0], [5.77, 7.54, 33.98], [2.73, 4.36, 33.85], [3.63, 7.55, 33.9], [4.71, 5.56, 32.96], [1.64, 6.35, 32.94]], "relaxed_positions_A": [[0.04, 10.47, 6.56], [4.8, 9.13, 8.04], [2.01, 10.03, 7.87], [2.61, 7.18, 8.07], [1.55, 4.03, 8.09], [4.76, 4.54, 8.12], [5.71, 1.76, 8.04], [3.03, 1.91, 8.52], [0.04, 6.81, 8.39], [3.09, 8.76, 8.88], [6.05, 3.47, 8.9], [6.07, 0.0, 10.47], [1.6, 8.31, 10.34], [3.35, 10.29, 10.38], [4.21, 7.77, 10.37], [3.04, 5.26, 10.22], [4.61, 2.93, 10.42], [0.26, 5.0, 10.38], [1.18, 2.47, 10.41], [3.03, 8.76, 11.87], [0.0, 3.5, 11.87], [3.03, 1.75, 12.32], [0.0, 7.01, 12.32], [2.62, 7.12, 12.71], [4.66, 9.22, 12.71], [1.82, 9.94, 12.71], [5.65, 1.86, 12.71], [1.63, 3.97, 12.71], [4.85, 4.69, 12.71], [0.0, 0.0, 14.49], [3.03, 5.26, 14.49], [3.45, 3.39, 16.26], [1.4, 1.29, 16.26], [4.25, 0.57, 16.26], [0.42, 8.65, 16.26], [4.44, 6.55, 16.26], [1.21, 5.83, 16.26], [3.03, 8.76, 16.66], [0.0, 3.5, 16.66], [3.03, 1.75, 17.11], [0.0, 7.01, 17.11], [0.0, 0.0, 18.59], [4.49, 2.26, 18.59], [2.74, 0.23, 18.59], [1.87, 2.76, 18.59], [3.03, 5.26, 18.59], [1.46, 7.52, 18.59], [5.78, 5.49, 18.59], [4.9, 8.02, 18.59], [3.03, 1.75, 20.08], [0.0, 7.01, 20.08], [3.03, 8.76, 20.53], [0.0, 3.5, 20.53], [1.4, 1.29, 20.92], [4.25, 0.57, 20.92], [3.45, 3.39, 20.92], [4.44, 6.55, 20.92], [1.21, 5.83, 20.92], [0.42, 8.65, 20.92], [0.0, 0.0, 22.7], [3.03, 5.26, 22.7], [4.66, 9.22, 24.47], [1.82, 9.94, 24.47], [2.62, 7.12, 24.47], [1.63, 3.97, 24.47], [4.85, 4.69, 24.47], [5.65, 1.86, 24.47], [3.03, 1.75, 24.87], [0.0, 7.01, 24.87], [3.03, 8.76, 25.3], [6.07, 3.5, 25.32], [6.06, 0.01, 26.96], [1.56, 8.21, 26.75], [3.29, 10.25, 26.81], [4.19, 7.73, 26.78], [3.02, 5.25, 26.72], [4.62, 3.04, 26.82], [0.31, 5.02, 26.81], [1.16, 2.5, 26.82], [3.0, 8.74, 28.28], [0.01, 3.49, 28.32], [3.03, 1.56, 28.83], [6.04, 7.15, 28.66], [2.62, 7.02, 29.1], [4.56, 9.24, 29.14], [1.7, 9.81, 29.06], [5.59, 1.9, 29.11], [1.69, 3.85, 29.19], [4.97, 4.76, 29.24], [3.03, 5.27, 30.65], [4.7, 8.99, 51.03], [1.67, 8.2, 51.03], [1.67, 1.43, 49.84], [4.71, 10.49, 49.84], [4.71, 2.73, 50.03], [1.67, 9.2, 50.03], [3.64, 1.74, 50.03], [2.74, 10.18, 50.03], [5.77, 1.74, 50.04], [0.6, 10.19, 50.04], [1.67, 8.39, 48.74], [4.71, 8.79, 48.74], [1.67, 0.97, 47.86], [4.71, 0.45, 47.86], [4.7, 9.24, 46.73], [1.67, 2.68, 46.73], [1.67, 0.07, 46.72], [4.71, 1.34, 46.72], [0.57, 9.66, 46.72], [5.8, 2.26, 46.72], [2.77, 9.67, 46.72], [3.61, 2.26, 46.72], [4.71, 0.45, 45.59], [1.66, 0.96, 45.59], [4.69, 8.85, 44.71], [1.69, 8.34, 44.7], [1.67, 1.37, 43.57], [4.7, 0.04, 43.57], [4.7, 2.7, 43.57], [1.67, 9.22, 43.57], [3.62, 1.77, 43.56], [2.76, 10.15, 43.56], [5.8, 1.78, 43.57], [0.57, 10.15, 43.58], [1.68, 8.34, 42.43], [4.7, 8.85, 42.43], [1.65, 0.96, 41.54], [4.72, 0.45, 41.54], [4.7, 9.25, 40.41], [1.67, 2.67, 40.41], [1.67, 0.07, 40.41], [4.71, 1.34, 40.41], [0.58, 9.66, 40.4], [5.79, 2.27, 40.4], [2.77, 9.66, 40.41], [3.61, 2.27, 40.41], [4.71, 0.45, 39.27], [1.66, 0.96, 39.27], [4.69, 8.85, 38.38], [1.69, 8.34, 38.38], [1.67, 1.35, 37.25], [4.71, 0.06, 37.25], [4.7, 2.7, 37.27], [1.67, 9.23, 37.26], [3.61, 1.78, 37.25], [2.77, 10.15, 37.25], [5.8, 1.78, 37.26], [0.57, 10.14, 37.26], [1.67, 8.32, 36.11], [4.7, 8.86, 36.11], [1.66, 0.91, 35.24], [4.72, 0.5, 35.24], [4.71, 9.32, 34.13], [1.67, 2.61, 34.14], [1.67, 0.1, 33.96], [4.71, 1.31, 33.97], [0.61, 9.62, 33.93], [5.77, 2.31, 33.95], [2.74, 9.63, 33.96], [3.64, 2.31, 33.97], [4.7, 0.32, 32.97], [1.68, 1.11, 32.97], [4.7, 3.73, 51.03], [1.67, 2.94, 51.03], [1.67, 6.69, 49.84], [4.71, 5.24, 49.84], [4.71, 7.99, 50.03], [1.67, 3.94, 50.03], [3.64, 7.0, 50.03], [2.74, 4.93, 50.03], [5.77, 7.0, 50.04], [0.6, 4.93, 50.04], [1.67, 3.13, 48.74], [4.71, 3.54, 48.74], [1.67, 6.22, 47.86], [4.71, 5.7, 47.86], [4.7, 3.98, 46.73], [1.67, 7.94, 46.73], [1.67, 5.33, 46.72], [4.71, 6.59, 46.72], [0.57, 4.41, 46.72], [5.8, 7.52, 46.72], [2.77, 4.41, 46.72], [3.61, 7.51, 46.72], [4.71, 5.71, 45.59], [1.66, 6.22, 45.59], [4.69, 3.59, 44.71], [1.69, 3.08, 44.7], [1.67, 6.62, 43.57], [4.7, 5.3, 43.57], [4.7, 7.96, 43.57], [1.67, 3.97, 43.57], [3.62, 7.03, 43.56], [2.76, 4.9, 43.56], [5.8, 7.03, 43.57], [0.57, 4.89, 43.58], [1.68, 3.08, 42.43], [4.7, 3.59, 42.43], [1.65, 6.22, 41.54], [4.72, 5.71, 41.54], [4.7, 4.0, 40.41], [1.67, 7.93, 40.41], [1.67, 5.33, 40.41], [4.71, 6.6, 40.41], [0.58, 4.4, 40.4], [5.79, 7.52, 40.4], [2.77, 4.4, 40.41], [3.61, 7.52, 40.41], [4.71, 5.71, 39.27], [1.66, 6.22, 39.27], [4.69, 3.59, 38.38], [1.69, 3.08, 38.38], [1.67, 6.61, 37.26], [4.7, 5.32, 37.26], [4.7, 7.96, 37.26], [1.67, 3.97, 37.26], [3.61, 7.04, 37.25], [2.77, 4.89, 37.26], [5.8, 7.04, 37.26], [0.57, 4.89, 37.25], [1.68, 3.07, 36.12], [4.7, 3.6, 36.12], [1.69, 6.16, 35.23], [4.69, 5.77, 35.23], [4.71, 4.04, 34.17], [1.67, 7.89, 34.15], [1.67, 5.36, 33.97], [4.71, 6.57, 33.96], [0.6, 4.37, 33.97], [5.78, 7.56, 33.96], [2.74, 4.36, 33.87], [3.64, 7.56, 33.9], [4.73, 5.57, 32.96], [1.65, 6.36, 32.95]], "largest_force_eV_per_A": 0.043}, "notes_on_the_results": {"warnings": ["Ba₄Ta₂O₉'s bare levels, and so the dipole, are those of its partly filled plane, and may be far from a real surface's. So may the line-up, where the crystals hardly bond.", "In the slab of TaBO₄, the elements' potentials have shifted from the bulk's by amounts that differ by 0.33 eV, and their mean places its edges."]}, "run_times": ["structure search with the learned potential PET-MAD and D3 (234 atoms): 1,103 s on 16 vCPUs (AMD EPYC).", "r²SCAN+rVV10 potentials and edges of a bulk crystal in our DFT code, 2 runs (12 to 30 atoms): 7 to 9 s each on 16 vCPUs (AMD EPYC).", "HSE06 band edges of a bulk crystal in our DFT code (30 atoms): 21 s on 60 vCPUs (AMD EPYC).", "HSE06 band edges of a bulk crystal in our DFT code (12 atoms): 8 s on 16 vCPUs (AMD EPYC).", "r²SCAN+rVV10 relaxation of a slab in our DFT code, 3 runs (90 to 234 atoms): 122 to 795 s each on 16 vCPUs (AMD EPYC, Intel Xeon).", "r²SCAN+rVV10 single point of a slab in our DFT code, 3 runs (90 to 234 atoms): 66 to 337 s each on 16 vCPUs (AMD EPYC, Intel Xeon)."]}